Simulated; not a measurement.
{"subject": "Diffusion of O as an interstitial along the coincidence interface of Al3Sc(111) with Si-terminated 3C-SiC(111)", "series": ["Interstitials diffusing along the coincidence interface of Al3Sc(111) with Si-terminated 3C-SiC(111), in which the moving element changes", "Diffusion of O as an interstitial along interfaces of Al3Sc (L12), in which the liner or cap changes"], "method": "Plane-wave PAW r²SCAN, at a cutoff of 540 eV, with no spin–orbit coupling, zero-point energy, tunnelling or entropy. The periodic cell has 200 sites and one defect, 11.6 Å from its images. Its size is fixed, as are the atoms at its second interface, 14.0 Å away through the Al3Sc and 10.4 Å on the other side. The perfect crystal's cell has 108 sites, and meshes that are about as dense. A learned potential proposed the defect's forms and the hops between them, some of several atoms at once, from 4.5 Å into the Al3Sc, where heights are negative, to 1.0 Å beyond the interface. The guest wasn't tried on the sites of the SiC or inside that, where it may lie lower. An optimiser of ours then relaxed on r²SCAN's forces the forms that might be lowest, and the forms and saddles of the lowest routes, aiming at 0.03 eV/Å, on 4 k-points and with a Gaussian smearing of 0.25 eV. Those runs had no spin. For some lesser hop it found only a path that stays under the route's top, and no saddle. Hops in which atoms pass from site to site in a ring round the cell, or that take an antisite about half its width from the rest of the defect, were left out. Each relaxed hop was traced from end to end, in steps that move no atom by more than about 1 Å, so a short one may have no points but its ends and its top. No frequencies were calculated. Each energy is a single point on 20 k-points, with a search for lower electronic states, extrapolated from a smearing of 0.15 eV. There the program solves a few k-points and interpolates to the rest, and the search's trials take a coarser mesh. The other methods are such single points on r²SCAN's deciding structures, on 20 k-points, scaled to their own volume of Al3Sc: PBEsol (510 eV, lengths × 0.9961) and RPBE (510 eV, lengths × 1.0128). Lengths, charges and moments are r²SCAN's. A route is a chain of hops that carries O on without end, at least partly along the named direction, and its migration barrier is its highest point over that defect's lowest form. Each migration barrier counts from the lowest state in its own cell, so where the interface binds the mover it can have a higher one than the crystal and still carry more.", "known_errors": "In random cases without a gap, a second search, twice as hard and on another potential, changed the easiest direction's value by 0.03 eV on average (2% of the mean value), and by over 0.1 eV in 4 of 32, and the other direction's by 0.02 eV on average (1% of the mean value), and by over 0.1 eV in 3 of 32. In tests, mostly of metals' grain boundaries, a new search in a cell of about twice the area changed the easiest direction's value by 0.15 eV on average (8% of the mean value), and by over 0.1 eV in 7 of 12, and the other direction's by 0.13 eV on average (6% of the mean value), and by over 0.1 eV in 3 of 11. One ordered boundary or interface at 0 K isn't a real one, which is more disordered and has many routes.", "lab_check": "This sort missed its lab check, of activation energies along wires' interfaces. Differences between liners or caps were off by 0.39 eV, or 128% of their measured size. Real liners and caps are often amorphous, and ours are crystals.", "clean_interface": {"method": "r²SCAN", "surface_cells_of_wire_and_partner": [4, 13], "angle_between_their_shortest_lattice_vectors_deg": 13.9, "wire_strain_percent": 0, "partner_principal_strains_percent": [4.1, 4.1], "wire_thickness_A": 14.0, "partner_thickness_A": 10.4, "wire_atoms_in_a_full_layer": 16, "wire_atoms_added_at_the_interface": 0, "wires_outer_layers": [{"atoms": 16, "spacing_from_the_partners_first_layer_A": 2.46}], "pairs_across_the_interface": {"Al-C": {"shortest_A": 3.12}, "Al-Si": {"shortest_A": 2.53, "within_2.78_A": {"pairs_per_nm2": 7.8, "mean_A": 2.61}}, "Sc-C": {"shortest_A": 3.06}, "Sc-Si": {"shortest_A": 2.69, "within_3.37_A": {"pairs_per_nm2": 6.1, "mean_A": 2.88}}}, "work_of_separation_J_m2": 2.43, "work_of_parting_one_layer_within_the_wire_J_m2": 2.27, "found_by": "learned potentials' searches over translations and the number of the wire's formula units, with the lowest forms relaxed in r²SCAN. The orientation and termination were chosen, and the interface was kept sharp."}, "in_the_perfect_crystal": [{"defect": "O as an interstitial", "searched": {"PET-MAD": {"starts": 25, "forms": 2, "paths": 33}, "r²SCAN": {"forms": 2, "paths": 3, "further_tops_looked_at": 2}}, "forms": [{"form": "A", "O": {"neighbours_A": {"Al": [1.82, 1.82, 1.82], "Sc": [2.12]}, "next_atom_beyond_those_A": 3.19, "Voronoi_volume_A3": 10.5, "Bader_charge_e": -1.87}, "over_the_lowest_form_eV": {"r²SCAN": 0.0}}, {"form": "B", "O": {"neighbours_A": {"Al": [1.76, 1.76], "Sc": [2.21, 2.21]}, "next_atom_beyond_those_A": 2.9, "Voronoi_volume_A3": 10.5, "Bader_charge_e": -1.8}, "over_the_lowest_form_eV": {"r²SCAN": 0.34}}], "main_hops": [{"hop": 1, "between_forms": ["A", "B"], "atoms_that_move_A": [["O", 1.13]], "O_at_the_top": {"neighbours_A": {"Al": [1.76, 1.76]}, "next_atom_beyond_those_A": 2.16, "Voronoi_volume_A3": 10.7, "Bader_charge_e": -1.82}, "top_over_its_two_ends_eV": {"r²SCAN": [0.46, 0.12]}, "top_over_the_lowest_form_eV": {"r²SCAN": 0.46}}, {"hop": 2, "between_forms": ["A", "B"], "atoms_that_move_A": [["O", 2.09]], "O_at_the_top": {"neighbours_A": {"Al": [1.82, 2.06, 2.07], "Sc": [2.18, 2.18]}, "next_atom_beyond_those_A": 2.62, "Voronoi_volume_A3": 9.7, "Bader_charge_e": -1.87}, "top_over_its_two_ends_eV": {"r²SCAN": [0.59, 0.25]}, "top_over_the_lowest_form_eV": {"r²SCAN": 0.59}}], "lowest_route_in_any_direction": {"hops_in_a_repeat": 4, "repeat_A": 4.09, "highest_hop": 2, "migration_barrier_eV": {"r²SCAN": 0.59, "PBEsol": 0.43, "RPBE": 0.52}}}], "at_the_interface": [{"defect": "O as an interstitial", "searched": {"PET-MAD": {"starts": 151, "forms": 53, "paths": 642}, "r²SCAN": {"forms": 20, "paths": 14, "further_tops_looked_at": 17}}, "forms": [{"form": "A", "O": {"height_A": -0.3, "neighbours_A": {"Si": [1.72], "Al": [1.87, 2.01], "Sc": [2.17]}, "next_atom_beyond_those_A": 2.73, "Voronoi_volume_A3": 11.2, "Bader_charge_e": -1.81}, "over_the_lowest_form_eV": {"r²SCAN": 0.0}}, {"form": "B", "O": {"height_A": -0.28, "neighbours_A": {"Si": [1.7], "Al": [1.9, 2.01], "Sc": [2.17]}, "next_atom_beyond_those_A": 2.75, "Voronoi_volume_A3": 11.2, "Bader_charge_e": -1.8}, "over_the_lowest_form_eV": {"r²SCAN": 0.06}}, {"form": "C", "O": {"height_A": -0.32, "neighbours_A": {"Si": [1.74], "Al": [1.83, 1.93]}, "next_atom_beyond_those_A": 2.42, "Voronoi_volume_A3": 11.2, "Bader_charge_e": -1.83}, "over_the_lowest_form_eV": {"r²SCAN": 0.41}}, {"form": "D", "O": {"height_A": -0.31, "neighbours_A": {"Si": [1.75], "Al": [1.82, 1.99]}, "next_atom_beyond_those_A": 2.48, "Voronoi_volume_A3": 11.2, "Bader_charge_e": -1.81}, "over_the_lowest_form_eV": {"r²SCAN": 0.77}}, {"form": "E", "O": {"height_A": -1.77, "neighbours_A": {"Al": [1.82, 1.83, 1.89], "Sc": [2.1]}, "next_atom_beyond_those_A": 3.26, "Voronoi_volume_A3": 10.8, "Bader_charge_e": -1.86}, "over_the_lowest_form_eV": {"r²SCAN": 1.01}}, {"form": "F", "O": {"height_A": -1.54, "neighbours_A": {"Al": [1.84, 1.84, 1.84], "Sc": [2.15]}, "next_atom_beyond_those_A": 3.31, "Voronoi_volume_A3": 10.9, "Bader_charge_e": -1.85}, "over_the_lowest_form_eV": {"r²SCAN": 1.03}}, {"form": "G", "O": {"height_A": -1.8, "neighbours_A": {"Al": [1.81, 1.83, 1.92], "Sc": [2.06]}, "next_atom_beyond_those_A": 3.13, "Voronoi_volume_A3": 10.8, "Bader_charge_e": -1.84}, "over_the_lowest_form_eV": {"r²SCAN": 1.06}}, {"form": "H", "O": {"height_A": -0.18, "neighbours_A": {"Si": [1.75], "Sc": [2.0], "Al": [2.1, 2.1]}, "next_atom_beyond_those_A": 2.62, "Voronoi_volume_A3": 11.0, "Bader_charge_e": -1.73}, "over_the_lowest_form_eV": {"r²SCAN": 1.5}}], "main_hops": [{"hop": 1, "between_forms": ["D", "G"], "atoms_that_move_A": [["O", 1.65]], "O_at_the_top": {"height_A": -1.26, "neighbours_A": {"Al": [1.76, 1.77], "Sc": [1.99]}, "next_atom_beyond_those_A": 2.54, "Voronoi_volume_A3": 11.7, "Bader_charge_e": -1.72}, "top_over_its_two_ends_eV": {"r²SCAN": [0.51, 0.22]}, "top_over_the_lowest_form_eV": {"r²SCAN": 1.28}}, {"hop": 2, "between_forms": ["C", "E"], "atoms_that_move_A": [["O", 1.58]], "O_at_the_top": {"height_A": -0.84, "neighbours_A": {"Al": [1.75, 1.78], "Sc": [2.06]}, "next_atom_beyond_those_A": 2.51, "Voronoi_volume_A3": 11.3, "Bader_charge_e": -1.72}, "top_over_its_two_ends_eV": {"r²SCAN": [1.04, 0.43]}, "top_over_the_lowest_form_eV": {"r²SCAN": 1.45}}, {"hop": 3, "between_forms": ["G", "H"], "atoms_that_move_A": [["O", 1.91]], "O_at_the_top": {"height_A": -0.37, "neighbours_A": {"Al": [1.91, 1.92], "Sc": [2.01], "Si": [2.14]}, "next_atom_beyond_those_A": 2.65, "Voronoi_volume_A3": 10.8, "Bader_charge_e": -1.7, "moment_muB": 0.03}, "top_over_its_two_ends_eV": {"r²SCAN": [0.7, 0.25]}, "top_over_the_lowest_form_eV": {"r²SCAN": 1.76}}, {"hop": 4, "between_forms": ["F", "E"], "atoms_that_move_A": [["O", 2.81]], "O_at_the_top": {"height_A": -2.2, "neighbours_A": {"Al": [1.8, 1.88]}, "next_atom_beyond_those_A": 2.14, "Voronoi_volume_A3": 10.3, "Bader_charge_e": -1.82}, "top_over_its_two_ends_eV": {"r²SCAN": [0.83, 0.85]}, "top_over_the_lowest_form_eV": {"r²SCAN": 1.86}}], "lowest_route_along_[10-1]": {"hops_in_a_repeat": 11, "repeat_A": {"[10-1]": 5.78, "[-12-1]": 10.01}, "highest_hop": 4, "migration_barrier_eV": {"r²SCAN": 1.86, "PBEsol": 1.55, "RPBE": 1.57}}, "lowest_route_along_[-12-1]": {"hops_in_a_repeat": 11, "repeat_A": {"[10-1]": 5.78, "[-12-1]": 10.01}, "highest_hop": 4, "migration_barrier_eV": {"r²SCAN": 1.86, "PBEsol": 1.55, "RPBE": 1.57}}}], "result": {"in the perfect crystal": {"migration_barrier_eV": {"r²SCAN": 0.59, "PBEsol": 0.43, "RPBE": 0.52}}, "along [10-1]": {"migration_barrier_eV": {"r²SCAN": 1.86, "PBEsol": 1.55, "RPBE": 1.57}}, "along [-12-1]": {"migration_barrier_eV": {"r²SCAN": 1.86, "PBEsol": 1.55, "RPBE": 1.57}}, "segregation_energy_eV_negative_if_bound": {"r²SCAN": -1.56, "PBEsol": -1.33, "RPBE": -1.28}, "easiest_top_over_the_lowest_state_in_the_perfect_crystal_eV": {"r²SCAN": 0.3, "PBEsol": 0.21, "RPBE": 0.29}, "easiest_direction_less_the_perfect_crystal_eV": {"r²SCAN": 1.27, "PBEsol": 1.12, "RPBE": 1.05}, "agreement": "The methods agree on the sign. In r²SCAN, PBEsol and RPBE the migration barrier is higher along the interface. They span 0.22 eV, or 17% of the largest.", "with_the_segregation_energy_counted": {"about": "That difference plus the segregation energy is the change in the activation energy of the flux that this defect carries, while it's dilute and in equilibrium with the perfect crystal. A strongly bound one soon fills its sites, and then gains less. Another defect may carry more.", "easiest_direction_less_the_perfect_crystal_eV": {"r²SCAN": -0.29, "PBEsol": -0.21, "RPBE": -0.23}, "agreement": "The methods agree on the sign. In r²SCAN, PBEsol and RPBE that flux has a lower activation energy along the interface. They span 0.08 eV, or 28% of the largest."}, "log10_rates": {"about": "The common logarithm of (kT/h) exp(−E/kT), per second, with that migration barrier as E. The prefactor is assumed, and entropies and correlation are left out, so it may be off by a few powers of ten. It's for a defect that is already there.", "at_100_C": {"easiest direction": {"r²SCAN": -12.2, "PBEsol": -8.0, "RPBE": -8.3, "spread": 4.2}, "perfect crystal": {"r²SCAN": 4.9, "PBEsol": 7.1, "RPBE": 5.9, "spread": 2.2}}, "at_400_C": {"easiest direction": {"r²SCAN": -0.8, "PBEsol": 1.5, "RPBE": 1.4, "spread": 2.3}, "perfect crystal": {"r²SCAN": 8.7, "PBEsol": 9.9, "RPBE": 9.3, "spread": 1.2}}}}, "structures": {"of": "O as an interstitial, at the interface, relaxed in r²SCAN", "cell_A": [[11.5584, 0.0, 0.0], [-5.7792, 10.0099, 0.0], [-5.7792, 3.3366, 24.418]], "interface_at_z_A": 12.21, "symbols": "Sc Al Al Al Sc Al Al Al Sc Al Al Al Sc Al Al Al Si Si Si Si Si Si Si Si Si Si Si Si Si C C C C C C C C C C C C C Sc Al Al Al Sc Al Al Al Sc Al Al Al Sc Al Al Al Sc Al Al Al Sc Al Al Al Sc Al Al Al Sc Al Al Al Sc Al Al Al Sc Al Al Al Sc Al Al Al Sc Al Al Al Sc Al Al Al Sc Al Al Al Sc Al Al Al Sc Al Al Al Al Al Al Al Al Al Al Al Al Al Al Al Sc Sc Sc Sc Si Si Si Si Si Si Si Si Si Si Si Si Si C C C C C C C C C C C C C Si Si Si Si Si Si Si Si Si Si Si Si Si C C C C C C C C C C C C C Si Si Si Si Si Si Si Si Si Si Si Si Si C C C C C C C C C C C C C O", "lowest_form_A": [[-5.18, 3.93, 23.54], [-3.39, 6.32, 23.55], [-2.06, 3.92, 23.54], [-6.55, 6.26, 23.64], [-7.92, 8.92, 23.54], [-6.66, 11.36, 23.54], [-5.06, 8.69, 23.52], [-9.47, 11.63, 23.54], [0.69, 4.05, 23.54], [2.31, 6.57, 23.64], [3.39, 4.07, 23.64], [-0.54, 6.64, 23.52], [-2.21, 8.97, 23.66], [-1.02, 11.58, 23.52], [0.68, 9.27, 23.55], [-3.91, 11.32, 23.55], [-7.99, 12.31, 20.99], [-5.74, 10.02, 20.95], [0.93, 3.04, 20.95], [-3.55, 7.73, 20.94], [-2.61, 10.75, 20.94], [4.05, 3.82, 20.98], [-1.35, 5.39, 20.95], [-0.47, 8.43, 20.94], [0.47, 11.5, 20.95], [-4.42, 4.65, 20.95], [1.76, 6.13, 20.98], [2.64, 9.21, 20.95], [-6.66, 6.95, 20.98], [-0.91, 3.6, 21.64], [-4.39, 11.3, 21.52], [2.26, 4.31, 21.63], [-2.21, 8.97, 21.46], [-1.26, 12.03, 21.52], [-6.19, 5.16, 21.63], [-0.03, 6.62, 21.52], [0.9, 9.69, 21.52], [-9.76, 12.78, 21.64], [-3.14, 5.92, 21.52], [3.08, 7.43, 21.63], [-7.51, 10.53, 21.64], [-5.33, 8.26, 21.52], [-2.21, 8.98, 1.49], [5.04, 1.49, 1.45], [0.63, 8.99, 1.45], [2.15, 1.42, 1.45], [0.73, 3.89, 1.46], [2.1, 6.43, 1.51], [3.62, 3.97, 1.52], [-0.76, 6.44, 1.44], [3.48, 8.98, 1.46], [-0.74, 1.42, 1.52], [-5.13, 8.99, 1.45], [7.86, 1.48, 1.52], [6.51, 4.05, 1.46], [-3.62, 6.52, 1.45], [-2.18, 4.01, 1.52], [4.99, 6.52, 1.51], [0.67, 7.31, 3.81], [2.11, 9.82, 3.84], [3.56, 7.32, 3.85], [-0.76, 9.82, 3.84], [3.58, 2.3, 3.82], [5.02, 4.83, 3.86], [6.46, 2.33, 3.85], [2.14, 4.8, 3.85], [6.46, 7.33, 3.81], [-3.66, 9.82, 3.84], [-2.21, 7.32, 3.84], [5.0, 9.82, 3.84], [9.35, 2.32, 3.8], [-0.75, 4.81, 3.84], [0.69, 2.3, 3.84], [7.91, 4.83, 3.84], [3.57, 5.65, 6.23], [5.03, 8.16, 6.2], [6.45, 5.66, 6.2], [2.13, 8.15, 6.2], [0.68, 10.64, 6.23], [7.89, 3.16, 6.18], [3.58, 10.66, 6.17], [5.01, 3.15, 6.22], [-2.22, 5.68, 6.21], [-0.76, 8.15, 6.2], [0.67, 5.66, 6.2], [-3.65, 8.17, 6.2], [-5.08, 10.67, 6.21], [2.14, 3.16, 6.2], [-2.2, 10.67, 6.21], [-0.76, 3.17, 6.17], [6.43, 3.97, 8.61], [-3.67, 6.51, 8.58], [-2.25, 4.01, 8.5], [5.03, 6.51, 8.56], [3.63, 9.02, 8.55], [-0.73, 1.52, 8.5], [-5.06, 9.05, 8.56], [7.91, 1.46, 8.51], [0.64, 4.03, 8.55], [2.1, 6.49, 8.57], [3.56, 4.01, 8.61], [-0.79, 6.5, 8.58], [-2.2, 9.0, 8.56], [5.03, 1.48, 8.61], [0.71, 8.96, 8.62], [2.16, 1.54, 8.62], [-0.92, 4.84, 10.93], [0.68, 2.47, 10.98], [-3.76, 4.76, 11.0], [-3.57, 9.94, 10.95], [-2.28, 7.32, 10.94], [-6.4, 10.01, 10.9], [4.99, 4.81, 11.04], [6.54, 2.18, 10.94], [2.1, 4.86, 10.92], [2.27, 9.77, 11.0], [3.47, 7.34, 10.79], [-0.69, 9.75, 10.95], [-2.2, 2.34, 10.7], [-5.06, 7.46, 10.92], [3.68, 2.35, 11.02], [0.62, 7.25, 10.99], [-3.48, 7.64, 13.41], [-1.27, 5.34, 13.44], [-0.44, 8.53, 13.42], [0.88, 3.02, 13.44], [1.81, 6.12, 13.42], [2.66, 9.26, 13.45], [-2.73, 10.72, 13.42], [4.01, 3.85, 13.45], [4.88, 6.85, 13.61], [-5.83, 9.95, 13.42], [0.46, 11.58, 13.44], [-4.38, 4.61, 13.46], [-2.21, 2.28, 13.4], [-2.22, 8.96, 14.05], [0.03, 6.69, 14.01], [0.88, 9.78, 14.07], [2.23, 4.34, 14.06], [3.13, 7.42, 14.07], [-7.56, 10.49, 14.11], [4.42, 2.03, 14.01], [5.36, 5.1, 14.11], [-5.32, 8.13, 14.0], [-4.47, 11.22, 14.07], [7.56, 2.82, 14.1], [-3.04, 5.87, 14.08], [-0.86, 3.57, 14.1], [-3.07, 5.87, 15.96], [-0.88, 3.58, 15.97], [0.03, 6.67, 15.94], [-4.46, 11.26, 15.96], [2.23, 4.35, 15.96], [3.12, 7.43, 15.98], [-2.21, 8.96, 15.95], [-1.35, 12.04, 15.94], [5.35, 5.09, 16.0], [-5.31, 8.17, 15.95], [0.9, 9.76, 15.96], [-3.99, 2.8, 15.97], [-7.54, 10.5, 15.97], [-1.75, 7.17, 16.55], [0.46, 4.88, 16.56], [1.35, 7.95, 16.56], [2.66, 2.55, 16.55], [3.57, 5.62, 16.58], [-7.08, 8.7, 16.57], [-0.89, 10.25, 16.55], [5.78, 3.3, 16.57], [-4.87, 6.38, 16.56], [-3.99, 9.47, 16.54], [2.24, 11.02, 16.58], [-2.65, 4.08, 16.58], [-6.22, 11.79, 16.58], [-2.66, 4.08, 18.46], [-6.22, 11.8, 18.46], [0.45, 4.88, 18.46], [-3.98, 9.48, 18.44], [2.68, 2.55, 18.45], [3.57, 5.63, 18.47], [-1.77, 7.17, 18.44], [-0.88, 10.24, 18.44], [5.78, 3.3, 18.47], [-4.88, 6.4, 18.46], [1.35, 7.94, 18.46], [2.24, 11.02, 18.46], [-7.08, 8.71, 18.46], [-1.34, 5.37, 19.05], [0.89, 3.08, 19.06], [1.79, 6.14, 19.08], [-2.65, 10.77, 19.03], [4.02, 3.84, 19.08], [-6.66, 6.91, 19.08], [-0.42, 8.45, 19.03], [0.47, 11.52, 19.06], [-4.44, 4.58, 19.07], [-3.55, 7.68, 19.04], [2.7, 9.22, 19.07], [-7.99, 12.3, 19.09], [-5.76, 10.01, 19.05], [4.78, 6.61, 11.91]], "top_of_the_easiest_route_A": [[-5.18, 3.93, 23.54], [-3.39, 6.32, 23.55], [-2.06, 3.92, 23.54], [-6.55, 6.26, 23.64], [-7.92, 8.92, 23.54], [-6.66, 11.36, 23.54], [-5.06, 8.69, 23.52], [-9.47, 11.63, 23.54], [0.69, 4.05, 23.54], [2.31, 6.57, 23.64], [3.39, 4.07, 23.64], [-0.54, 6.64, 23.52], [-2.21, 8.97, 23.66], [-1.02, 11.58, 23.52], [0.68, 9.27, 23.55], [-3.91, 11.32, 23.55], [-7.99, 12.31, 20.99], [-5.74, 10.02, 20.95], [0.93, 3.04, 20.95], [-3.55, 7.73, 20.94], [-2.61, 10.75, 20.94], [4.05, 3.82, 20.98], [-1.35, 5.39, 20.95], [-0.47, 8.43, 20.94], [0.47, 11.5, 20.95], [-4.42, 4.65, 20.95], [1.76, 6.13, 20.98], [2.64, 9.21, 20.95], [-6.66, 6.95, 20.98], [-0.91, 3.6, 21.64], [-4.39, 11.3, 21.52], [2.26, 4.31, 21.63], [-2.21, 8.97, 21.46], [-1.26, 12.03, 21.52], [-6.19, 5.16, 21.63], [-0.03, 6.62, 21.52], [0.9, 9.69, 21.52], [-9.76, 12.78, 21.64], [-3.14, 5.92, 21.52], [3.08, 7.43, 21.63], [-7.51, 10.53, 21.64], [-5.33, 8.26, 21.52], [-2.22, 8.98, 1.49], [5.03, 1.5, 1.45], [0.62, 8.99, 1.46], [2.14, 1.42, 1.46], [0.72, 3.89, 1.46], [2.09, 6.43, 1.51], [3.62, 3.98, 1.52], [-0.77, 6.45, 1.45], [3.47, 8.98, 1.46], [-0.76, 1.43, 1.52], [-5.14, 8.99, 1.45], [7.85, 1.48, 1.52], [6.5, 4.06, 1.46], [-3.63, 6.52, 1.46], [-2.19, 4.02, 1.52], [4.98, 6.53, 1.52], [0.65, 7.32, 3.82], [2.09, 9.82, 3.84], [3.54, 7.32, 3.86], [-0.78, 9.83, 3.86], [3.57, 2.31, 3.82], [5.0, 4.84, 3.86], [6.44, 2.33, 3.85], [2.12, 4.81, 3.86], [6.45, 7.34, 3.82], [-3.67, 9.83, 3.84], [-2.22, 7.32, 3.85], [4.98, 9.82, 3.85], [9.33, 2.32, 3.81], [-0.78, 4.81, 3.85], [0.67, 2.31, 3.84], [7.9, 4.84, 3.84], [3.55, 5.67, 6.25], [5.01, 8.17, 6.21], [6.43, 5.67, 6.22], [2.12, 8.16, 6.2], [0.65, 10.64, 6.24], [7.87, 3.15, 6.19], [3.55, 10.67, 6.18], [5.0, 3.17, 6.2], [-2.25, 5.69, 6.23], [-0.79, 8.16, 6.21], [0.65, 5.68, 6.21], [-3.67, 8.19, 6.22], [-5.12, 10.68, 6.2], [2.09, 3.18, 6.19], [-2.24, 10.69, 6.24], [-0.8, 3.18, 6.17], [6.4, 3.96, 8.59], [-3.72, 6.52, 8.64], [-2.27, 4.02, 8.51], [5.0, 6.51, 8.63], [3.63, 9.03, 8.56], [-0.77, 1.55, 8.48], [-5.06, 9.05, 8.61], [7.86, 1.44, 8.56], [0.61, 4.08, 8.55], [2.13, 6.51, 8.61], [3.54, 3.99, 8.6], [-0.82, 6.51, 8.6], [-2.2, 9.01, 8.58], [4.96, 1.55, 8.56], [0.75, 8.92, 8.6], [2.03, 1.6, 8.55], [-0.94, 4.87, 10.92], [0.68, 2.49, 10.97], [-3.77, 4.79, 11.01], [-3.69, 9.99, 10.96], [-2.33, 7.35, 10.98], [-6.48, 9.99, 10.94], [4.96, 4.88, 11.0], [6.62, 2.31, 10.98], [2.13, 4.91, 10.94], [2.26, 9.8, 11.0], [3.58, 7.34, 10.96], [-0.56, 9.63, 11.11], [-2.18, 2.36, 10.7], [-5.15, 7.46, 11.05], [3.63, 2.41, 11.05], [0.63, 7.24, 10.98], [-3.46, 7.62, 13.43], [-1.27, 5.33, 13.44], [-0.41, 8.51, 13.47], [0.9, 3.01, 13.44], [1.82, 6.12, 13.43], [2.67, 9.25, 13.45], [-2.69, 10.7, 13.42], [4.04, 3.86, 13.45], [4.89, 6.88, 13.43], [-5.79, 9.95, 13.44], [0.44, 11.56, 13.46], [-4.38, 4.6, 13.46], [-2.2, 2.27, 13.39], [-2.2, 8.94, 14.08], [0.04, 6.67, 14.02], [0.9, 9.77, 14.1], [2.25, 4.33, 14.06], [3.13, 7.42, 14.05], [-7.54, 10.48, 14.1], [4.43, 2.03, 14.02], [5.37, 5.11, 14.07], [-5.29, 8.14, 14.0], [-4.45, 11.22, 14.06], [7.57, 2.8, 14.1], [-3.04, 5.86, 14.09], [-0.84, 3.56, 14.1], [-3.07, 5.86, 15.97], [-0.87, 3.57, 15.96], [0.03, 6.66, 15.95], [-4.44, 11.26, 15.96], [2.24, 4.34, 15.96], [3.14, 7.42, 15.96], [-2.2, 8.96, 15.96], [-1.34, 12.04, 15.95], [5.36, 5.1, 15.97], [-5.3, 8.16, 15.94], [0.91, 9.75, 15.98], [-3.98, 2.79, 15.97], [-7.53, 10.5, 15.97], [-1.75, 7.16, 16.56], [0.47, 4.87, 16.56], [1.36, 7.94, 16.56], [2.67, 2.55, 16.56], [3.58, 5.62, 16.57], [-7.08, 8.69, 16.56], [-0.88, 10.25, 16.55], [5.78, 3.3, 16.57], [-4.86, 6.38, 16.56], [-3.99, 9.46, 16.55], [2.25, 11.01, 16.58], [-2.65, 4.07, 16.58], [-6.2, 11.78, 16.57], [-2.65, 4.08, 18.46], [-6.21, 11.79, 18.46], [0.45, 4.87, 18.46], [-3.98, 9.48, 18.44], [2.68, 2.55, 18.46], [3.57, 5.63, 18.47], [-1.76, 7.17, 18.45], [-0.87, 10.24, 18.45], [5.79, 3.3, 18.46], [-4.87, 6.4, 18.46], [1.35, 7.93, 18.46], [2.25, 11.02, 18.47], [-7.08, 8.71, 18.46], [-1.34, 5.36, 19.05], [0.9, 3.08, 19.06], [1.8, 6.14, 19.08], [-2.65, 10.77, 19.03], [4.02, 3.84, 19.08], [-6.66, 6.91, 19.08], [-0.42, 8.44, 19.04], [0.48, 11.52, 19.06], [-4.44, 4.58, 19.06], [-3.55, 7.68, 19.04], [2.71, 9.22, 19.06], [-7.98, 12.3, 19.09], [-5.76, 10.01, 19.05], [-1.57, 10.64, 10.01]]}, "run_times": ["search for forms and paths on the learned potential PET-MAD (201 atoms): 7,992 s on 16 vCPUs (AMD EPYC).", "r²SCAN relaxations of forms, paths and saddles in the DFT code, 54 runs (109 to 201 atoms): 71 to 5,220 s each on 8 vCPUs (AMD EPYC, AMD EPYC 9755, Intel Xeon, Intel Xeon Platinum 8488C).", "search for forms and paths on the learned potential PET-MAD, 18 runs (109 to 201 atoms): 3 to 1,060 s each on 8 vCPUs (AMD EPYC, Intel Xeon).", "r²SCAN single point, with a search for lower electronic states, in the DFT code, 13 runs (200 to 201 atoms): 44 to 84 s each on one H100.", "PBEsol stresses of the perfect crystal, for its lattice, in the DFT code (4 atoms): 5 s on 16 vCPUs (AMD EPYC).", "PBEsol single point, with a search for lower electronic states, in the DFT code, 3 runs (200 to 201 atoms): 26 to 40 s each on one H100.", "RPBE stresses of the perfect crystal, for its lattice, in the DFT code (4 atoms): 5 s on 16 vCPUs (AMD EPYC).", "RPBE single point, with a search for lower electronic states, in the DFT code, 3 runs (200 to 201 atoms): 29 to 36 s each on one H100.", "r²SCAN single point, with a search for lower electronic states, in the DFT code, 5 runs (108 to 109 atoms): 304 to 815 s each on 8 vCPUs (AMD EPYC, Intel Xeon).", "PBEsol single point, with a search for lower electronic states, in the DFT code, 3 runs (108 to 109 atoms): 174 to 299 s each on 8 vCPUs (AMD EPYC, Intel Xeon).", "RPBE single point, with a search for lower electronic states, in the DFT code, 3 runs (108 to 109 atoms): 138 to 322 s each on 8 vCPUs (AMD EPYC, AMD EPYC 9755, Intel Xeon)."]}